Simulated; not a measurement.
{"formula": "Cs2LiScAt6", "space_group": "Fm-3m", "property": "Bader charges", "method": {"name": "r²SCAN+rVV10, with Bader's analysis of the density", "program": "our DFT code", "known_error": "In our tests on over 100 crystals, our DFT code's and VASP's mean charges of an element differed by 0.01 e in the median, and by about 0.3 e at most, in perchlorates, where our DFT code's match a calculation with all the electrons."}, "notes": ["A Bader charge is not an oxidation state: in a salt it's usually smaller, and in an alloy it also counts how the atoms share the space.", "Our own script averages the atoms' charges, and gives any maximum of the density on a bond between two like atoms of a non-metal or metalloid to those atoms.", "The values leave out spin–orbit coupling.", "The remaining notes are on the crystal's structure and ground state.", "Nearly all the compounds of At from which the hull is built are copies of like elements' compounds, so a missing competing phase is likelier than usual.", "Spin–orbit coupling, left out unless a result names it, is strong in At. In our r²SCAN tests it raised four astatides' formation energies by 0.2 eV per At atom, lowered KAtF₄'s by as much, and narrowed the astatides' gaps by up to 0.9 eV.", "The gap in r²SCAN+rVV10 is typically 20 to 30% too narrow, by our tests.", "With spin–orbit coupling a gap in r²SCAN+rVV10 is usually too narrow, so it needn't be nearer the real one than the gap without."], "values": {"mean_charges_e": {"Cs": 0.83, "Li": 0.9, "Sc": 1.74, "At": -0.72}, "mean_basin_volumes_Å3": {"Cs": 42.0, "Li": 4.3, "Sc": 12.0, "At": 54.9}}, "structure": {"cell": {"a": 11.98}, "sites": [["Cs", "8c", 0.25, 0.25, 0.25], ["Li", "4a", 0, 0, 0], ["Sc", "4b", 0.5, 0.5, 0.5], ["At", "24e", 0.2523, 0, 0]], "relaxed_in": "r²SCAN+rVV10", "starting_structure": "a guess, made by putting other elements into a known structure and scaling its cell"}, "ground_state": {"method": "r²SCAN+rVV10", "program": "our DFT code", "energy_above_hull_meV_per_atom": 19, "magnetic_order": "none"}, "run_times": {"this_property": ["Our DFT code, r²SCAN+rVV10 single point with Bader charges (10 atoms, 5×5×5 k-mesh): 33 s on 4 vCPUs (Intel Xeon)."]}}